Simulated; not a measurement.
{"formula": "Sc7Ga3N2", "space_group": "Cmmm", "property": "orbital make-up of the electronic states", "method": {"name": "r²SCAN, with Löwdin's projections of the states", "program": "our DFT code", "known_error": "In our tests on 61 crystals, our DFT code and VASP agreed within 0.05 eV on a centre and 1 point on a share nine times in ten, but another choice of orbitals often changes a share by 10 to 60% of itself, and typically moves a centre by 0.1 eV, or by 0.3 for an early metal's d and 0.7 for a metal's p."}, "notes": ["Our DFT code projects the states on free atoms' orbitals, made orthogonal by Löwdin's method, and our own script averages over energy, so counts and shares are approximate.", "A shell's centre is the mean energy of the middle 80% of its filled states, over all its element's atoms, and its marks are the means around their 10% and 90% points. Its count includes its share of the bonds, so a formally empty shell has one too.", "What a shell has below the lowest energy that is counted, as in the 2s bands of N, O and F, is left out, so its count can be short.", "Energies are from the Fermi level, and states are counted down to −12 eV, or −17 for Ga 4s. A shell may have gaps between its marks, so its centre is a mean and needn't be a level. Weight in a distant band can pull a mark far out, and the centre too.", "Densities of states are of both spins, and are converged to about 5%, except beside narrow peaks and in dips. Those at the Fermi level are averaged over about 0.1 eV, so beside a steep edge they take in its tail.", "The rest of the states lies in shells that aren't named, such as most elements' outer s, or in no orbital, as between the atoms. Most metals' empty p shells aren't projected on, so their neighbours' counts and shares take in part of that weight.", "The d shell of Sc is wide enough to take in part of the neighbours' states, so its weight in the filled states and at the Fermi level can be too high."], "structure": {"cell": {"a": 4.383, "b": 21.989, "c": 4.283}, "sites": [["Sc", "2a", 0, 0, 0], ["Sc", "4i", 0, 0.2011, 0], ["Sc", "4i", 0, 0.3966, 0], ["Sc", "4j", 0, 0.0973, 0.5], ["Ga", "2c", 0.5, 0, 0.5], ["Ga", "4j", 0, 0.3065, 0.5], ["N", "4i", 0, 0.0996, 0]], "relaxed_in": "r²SCAN", "starting_structure": "a guess, made by putting other elements into a known structure and scaling its cell"}, "values": {"filled_shells": {"Sc 3d": {"electrons_per_atom": 1.7, "centre_eV": -2.2, "lower_mark_eV": -5.5, "upper_mark_eV": -0.3}, "Ga 4s": {"electrons_per_atom": 1.2, "centre_eV": -6.49, "lower_mark_eV": -7.5, "upper_mark_eV": -4.3}, "Ga 4p": {"electrons_per_atom": 2.7, "centre_eV": -1.97, "lower_mark_eV": -4.2, "upper_mark_eV": -0.8}, "N 2p": {"electrons_per_atom": 4.2, "centre_eV": -4.54, "lower_mark_eV": -5.5, "upper_mark_eV": -3.4}}, "states_at_the_fermi_level_per_eV_per_atom": 0.41, "mean_states_per_eV_per_atom_in_ranges_from_the_fermi_level": {"−1.5 to 0 eV": 0.46, "−0.3 to 0 eV": 0.37, "0 to 0.3 eV": 0.44, "0 to 1.5 eV": 0.78}, "shares_at_the_fermi_level_percent": {"Sc 3d": 86, "Ga 4p": 8, "N 2p": 1, "Ga 4s": 1, "the rest": 4}, "states_at_the_fermi_level_per_eV_per_atom_of_its_element": {"Sc 3d": 0.61, "Ga 4s": 0.011, "Ga 4p": 0.14, "N 2p": 0.017}}, "ground_state": {"method": "r²SCAN", "program": "our DFT code", "energy_above_hull_meV_per_atom": 53, "magnetic_order": "none"}, "notes_on_the_results": {"notes": ["Within 1.5 eV of the Fermi level the density of states, per eV and atom and averaged over about 0.1 eV, is highest (1.43) at +1.40 eV. Within 1.5 eV of the Fermi level it is lowest (0.14) at −0.80 eV."]}, "run_times": {"this_property": ["Our DFT code, r²SCAN single point with density of states (12 atoms, 8×8×8 k-mesh, 15×15×15 k-mesh for the density of states): 49 s on 16 vCPUs (AMD EPYC)."]}}